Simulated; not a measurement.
{"subject": "Segregation of H to the Σ5 (310)[001] symmetric tilt boundary of Au (fcc)", "series": ["Guests at the Σ5 (310)[001] symmetric tilt boundary of Au (fcc), in which the guest changes", "H at the grain boundaries of Au (fcc), in which the boundary changes", "H at the Σ5 (310)[001] symmetric tilt boundary of fcc metals, in which the host changes"], "method": "Plane-wave PAW r²SCAN, at a cutoff of 510 eV, with no spin–orbit coupling, zero-point energy or entropy. The periodic cell has 74 sites and one guest for every 0.54 nm² of the boundary, 7.7 Å from its images. Its size is fixed, and its second boundary, whose atoms are held, is 12.4 Å away. The learned potential PET-MAD proposed forms at the boundary from 110 starts. r²SCAN relaxed 15 of those forms, mostly the likeliest to be lowest. The perfect crystal, in a cell of 108 sites, was searched likewise. The starts had the guest both on sites and in holes, and an atom that it replaces goes to the perfect crystal. The boundary has more symmetry than the whole cell, so some of the forms that were relaxed may be near copies. Only the lowest of any that match is listed. A guest beside a vacancy wasn't tried, and a large one may lie lower there. Relaxations ran to 0.015 eV/Å, looser than the program's default, on 6 k-points with a Gaussian smearing of 0.25 eV. Each energy is a single point on 43 k-points, at a smearing of 0.15 eV, with a search for lower electronic states, extrapolated to no smearing. In those the program solves a few k-points and interpolates to the rest, which isn't its default, and the search's trials take a coarser mesh. The other cells' meshes are about as dense. The other methods are such single points on r²SCAN's lowest structures, scaled to their own volume of Au: PBEsol (480 eV, lengths × 0.9893) and RPBE (480 eV, lengths × 1.0183). Neighbours are an element's atoms up to 1.25 times as far as its nearest. A segregation energy is a form's energy less that of the guest's lowest form in the perfect crystal, so a negative one means that the boundary binds it. Whether the guest would dissolve or precipitate isn't tested.", "known_errors": "In our tests on 14 cases in metals, twice the area moved the lowest segregation energy by 0.04 eV on average (6% of the mean size, and at most 0.20 eV), and the change in the work of separation by 0.05 eV on average (5% of the mean size, and at most 0.39 eV). Harder searches on other potentials found a form over 0.05 eV lower, in the bulk or at the boundary, in none of 40 random cases, and on the faces in 1 of 40.", "lab_check": "This sort missed its lab check, of segregation energies in metals. Differences between guests' enthalpies in one metal were off by 0.43 eV, or 139% of their measured size. The median of three of our higher-energy boundaries stood for a polycrystal. Ours is the lowest site's energy at 0 K, while a measurement is made hot, and averages over many sites.", "clean_boundary": {"method": "r²SCAN", "crystal": "fcc", "sigma": 5, "disorientation_deg": 36.87, "energy_J_m2": 0.393, "excess_volume_A": 0.33, "work_of_separation_J_m2": 1.78, "roomiest_hole_radius_A": 2.22, "roomiest_hole_radius_in_the_bulk_A": 2.06, "repeat_in_coincidence_cells": 2, "found_by": "A search of 6,749 trials on interatomic potentials, ranked by the learned PET-MAD, varied the grains' slide, the boundary's number of atoms and its repeat, at the crystal's composition. r²SCAN relaxed the lowest candidates, and this is the lowest of those that ended soundly, or the simplest that ties with it. Another form lies within 3% of its energy."}, "in_the_perfect_crystal": [{"form": "interstitial", "r²SCAN": {"nearest_site_of_the_clean_cell_A": 1.78, "guest_to_neighbours_A": {"Au": [1.89, 1.89, 1.9, 1.9]}, "guest_Voronoi_volume_A3": 10.7, "largest_move_of_the_host_A": 0.11, "guest_Bader_charge_e": -0.04}}, {"form": "off its site, with one Au site left empty 1.7 Å away", "r²SCAN": {"site_without_the_guest": {"neighbours": "12 Au at a mean 2.92 Å", "Voronoi_volume_A3": 17.5}, "guest_off_that_site_A": 1.7, "guest_to_neighbours_A": {"Au": [1.84, 1.84, 1.85]}, "guest_Voronoi_volume_A3": 14.8, "largest_move_of_the_host_A": 0.07, "guest_Bader_charge_e": -0.03, "above_the_lowest_eV": 0.11}}], "at_the_boundary": [{"form": "interstitial, 1.3 Å from the plane", "r²SCAN": {"nearest_site_of_the_clean_cell_A": 1.7, "guest_to_neighbours_A": {"Au": [1.8, 1.83, 1.85]}, "guest_Voronoi_volume_A3": 13.0, "largest_move_of_the_host_A": 0.99, "guest_Bader_charge_e": -0.02, "segregation_energy_eV": -0.38}}, {"form": "interstitial, 0.5 Å from the plane", "r²SCAN": {"nearest_site_of_the_clean_cell_A": 1.51, "guest_to_neighbours_A": {"Au": [1.81, 1.84, 1.85]}, "guest_Voronoi_volume_A3": 13.0, "largest_move_of_the_host_A": 0.67, "guest_Bader_charge_e": -0.02, "segregation_energy_eV": -0.37}}, {"form": "in place of Au, 1.3 Å from the plane", "r²SCAN": {"site_without_the_guest": {"neighbours": "10 Au at a mean 2.88 Å", "Voronoi_volume_A3": 18.1}, "guest_off_that_site_A": 1.18, "guest_to_neighbours_A": {"Au": [1.83, 1.84, 1.91]}, "guest_Voronoi_volume_A3": 14.0, "largest_move_of_the_host_A": 1.67, "guest_Bader_charge_e": -0.03, "segregation_energy_eV": -0.34}}, {"form": "interstitial, on the plane", "r²SCAN": {"nearest_site_of_the_clean_cell_A": 1.25, "guest_to_neighbours_A": {"Au": [1.81, 1.86, 1.86]}, "guest_Voronoi_volume_A3": 12.8, "largest_move_of_the_host_A": 0.73, "guest_Bader_charge_e": 0.0, "segregation_energy_eV": -0.33}}, {"form": "off its site, 2.0 Å from the plane, with one Au site left empty 3.2 Å away", "r²SCAN": {"site_without_the_guest": {"neighbours": "10 Au at a mean 2.85 Å", "Voronoi_volume_A3": 17.9}, "guest_off_that_site_A": 3.22, "guest_to_neighbours_A": {"Au": [1.83, 1.85, 1.9]}, "guest_Voronoi_volume_A3": 14.0, "largest_move_of_the_host_A": 1.48, "guest_Bader_charge_e": -0.03, "segregation_energy_eV": -0.33}}], "lowest_form": {"segregation_energy_eV": {"r²SCAN": -0.38, "PBEsol": -0.38, "RPBE": -0.35}, "agreement": "The methods agree on the sign. In r²SCAN, PBEsol and RPBE the boundary binds the guest. They span 0.03 eV, or 8% of the largest."}, "cohesion": {"method": "The cell is parted at the weakest cut that was found for the clean boundary (others may be as weak) by 13 Å of vacuum, with a dipole correction, and relaxed. The change in the work of separation is the guest's energy on the faces less that in its lowest form at the boundary (Rice and Wang's measure), so a positive one strengthens it and a negative one embrittles it. This is ideal brittle parting, with no plasticity, and it matters only as far as the guest gathers there. r²SCAN relaxed 11 of the potential's forms on the faces.", "lab_check": "This sort passed its lab check, of the sign of a guest's effect on cohesion in metals. Most of those measurements are loose, and the size of the change is unchecked.", "with_the_guest_in_its_lowest_form_on_or_just_under_either_face": {"form": "added, 1.1 Å beyond the outermost plane of a face", "r²SCAN": {"guest_to_neighbours_A": {"Au": [1.73, 1.76]}, "largest_move_of_the_host_A": 0.4, "guest_Bader_charge_e": -0.04, "change_in_work_function_eV": -0.04, "segregation_energy_eV": -0.92}, "change_in_work_of_separation_eV_per_guest": {"r²SCAN": -0.54, "PBEsol": -0.52, "RPBE": -0.49}, "at_this_coverage": {"r²SCAN": {"J_m2": -0.16, "percent_of_the_clean_work": -9.0}}, "agreement": "The methods agree on the sign. In r²SCAN, PBEsol and RPBE it lowers the work of separation of the boundary. They span 0.05 eV, or 9% of the largest."}, "with_the_guest_left_where_that_cut_finds_it": "That cut misses the guest, which stays 3.0 Å under a face."}, "structure": {"about": "The lowest form at the boundary, relaxed in r²SCAN, in Å, from the guest outwards. The boundary is normal to z.", "cell": [[4.124, 6.521, 0.0], [-4.124, 6.521, 0.0], [0.0, 0.0, 24.782]], "atoms": "H 0.00 0.00 0.00; Au 1.20 -1.23 -0.56; Au -0.51 1.10 1.38; Au -0.96 0.63 -1.46; Au 2.44 0.97 1.13; Au -0.94 -1.37 2.58; Au -0.87 -3.16 -0.15; Au -3.12 1.10 0.39; Au -2.99 -1.38 -0.76; Au 1.14 2.56 -2.00; Au -0.92 -1.99 -2.74; Au -0.96 3.38 -0.16; Au 1.11 -0.03 -3.36; Au 3.17 0.60 -1.52; Au 1.15 0.45 3.45; Au 1.17 -3.04 1.82; Au 1.14 3.49 1.70; Au 3.26 -1.30 2.50; Au -2.95 0.58 3.13; Au -2.98 -0.05 -3.39; Au -0.93 1.92 -4.02; Au 1.13 -3.91 -2.07; Au -0.91 2.54 3.74; Au 1.13 -2.13 4.52; Au -0.98 -0.08 5.20; Au -0.95 4.53 -2.75; Au -0.93 -0.72 -5.33; Au 1.13 -2.66 -4.69; Au -0.93 -4.05 3.64; Au 3.28 -0.08 5.16; Au 1.12 3.85 -4.67; Au -0.94 -4.60 -4.05; Au 1.13 1.26 -5.98; Au 1.15 1.89 5.83; Au 3.19 -0.71 -5.32; Au 1.14 4.43 4.47; Au -2.99 1.24 -5.97; Au -0.92 -2.72 6.42; Au 1.15 -0.73 7.07; Au -0.91 3.19 -6.64; Au 1.14 -1.39 -7.27; Au -0.95 -3.33 -6.66; Au 1.13 -4.66 5.78; Au -0.93 3.81 6.41; Au -2.99 -0.76 7.12; Au -0.91 1.23 7.77; Au -0.95 0.56 -7.88; Au -2.99 -1.37 -7.30; Au 3.19 1.23 7.77; Au 3.21 0.56 -7.88; Au 1.14 3.15 8.37; Au 1.13 -3.33 8.40; Au 1.13 2.55 -8.72; Au -0.85 -1.38 9.03; Au -1.02 -1.98 -9.20; Au 1.14 -4.04 -8.54; Au 3.13 -1.38 9.02; Au 1.14 0.58 9.77; Au 1.14 -0.05 -9.81; Au -2.99 0.64 9.63; Au -0.83 4.53 -9.20; Au -1.08 1.58 -10.47; Au -0.89 2.53 10.42; Au -3.00 -0.50 -10.69; Au -0.96 -3.99 10.43; Au 1.13 -2.54 -10.92; Au 1.14 -2.03 11.09; Au -0.77 -4.94 -10.47; Au 1.13 4.60 10.74; Au -0.95 -0.14 11.73; Au 3.22 -0.14 11.73; Au -1.49 -2.62 -11.88; Au 1.14 1.50 -12.26; Au -0.38 3.90 -11.89; Au -2.99 1.76 12.21"}, "run_times": ["relaxations with the learned potential PET-MAD, which propose the guest's sites, 4 runs (74 to 108 atoms): 50 to 426 s each on 16 vCPUs (AMD EPYC, Intel Xeon).", "r²SCAN relaxation, 52 runs (73 to 109 atoms): 115 to 1,009 s each on 8 vCPUs (AMD EPYC, AMD EPYC 9755, AMD EPYC 9845, Intel Xeon, Intel Xeon 6975P-C).", "r²SCAN single point, with a search for lower electronic states, in the DFT code, 3 runs (108 to 109 atoms): 190 to 374 s each on 16 vCPUs (AMD EPYC, AMD EPYC 9755, Intel Xeon).", "PBEsol stresses of the perfect crystal, for its lattice, in the DFT code (1 atoms): 5 s on 16 vCPUs (AMD EPYC).", "PBEsol single point, with a search for lower electronic states, in the DFT code, 2 runs (108 to 109 atoms): 267 to 602 s each on 16 vCPUs (Intel Xeon).", "RPBE stresses of the perfect crystal, for its lattice, in the DFT code (1 atoms): 8 s on 16 vCPUs (AMD EPYC).", "RPBE single point, with a search for lower electronic states, in the DFT code, 2 runs (108 to 109 atoms): 133 to 151 s each on 16 vCPUs (AMD EPYC, Intel Xeon).", "r²SCAN single point, with a search for lower electronic states, in the DFT code, 11 runs (74 to 75 atoms): 810 to 1,500 s each on 8 vCPUs (AMD EPYC 9755, Intel Xeon, Intel Xeon 6975P-C, Intel Xeon Platinum 8488C).", "PBEsol single point, with a search for lower electronic states, in the DFT code, 5 runs (74 to 75 atoms): 422 to 1,016 s each on 8 vCPUs (AMD EPYC, AMD EPYC 9755, Intel Xeon 6975P-C, Intel Xeon Platinum 8488C).", "RPBE single point, with a search for lower electronic states, in the DFT code, 5 runs (74 to 75 atoms): 475 to 841 s each on 8 vCPUs (AMD EPYC, AMD EPYC 9755)."]}